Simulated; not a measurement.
{"material": "Pm-3m LaPd₃(100) on C2/m AlNbO₄(001)", "family": "metals on semiconductors and insulators", "design": {"substrate": "AlNbO4", "film": "LaPd3", "fit": 1}, "method": "One abrupt interface between two stoichiometric slabs in vacuum, at 0 K, with the film strained to the substrate. Indices are on the axes of each space group's standard setting. Each crystal was relaxed beforehand in r²SCAN+rVV10 in VASP. The learned potential PET-MAD ranked its faces and endings, and with D3 chose the arrangement, and but for magnetic metals and some other magnets set the film's thinning and inner displacements and each slab's far face, which DFT holds as they are. r²SCAN+rVV10 in our DFT code (PAW, 480 eV, dipole correction) relaxed up to 6 Å on each side of the interface, and the same atoms of each slab alone, for up to three pairs of endings. The values are those of the pair with the highest work of separation less the cost of its two cuts, which is the potential's less what the bare slabs gain in DFT. That pair's bare film is then compared, by its shape, with a table, made once beforehand, of the substrates that this library's calculations relaxed for the same cut of its face. Here the most like of them lies clearly above the lowest in a cell that tiles this one, of those with no more paired anions. So the film is also started from that lowest slab, strained to fit, and relaxed and run in the same way as the search's. It ends 0.13 J/m² lower, so the work of separation, the film's bare levels and the dipole are that film's. Band edges are those of the unstrained bulk crystals in HSE06, plus any spin–orbit shift, lined up by the atoms' potentials in each slab's middle, and followed to the interface along any field there. The spin–orbit shifts of AlNbO₄ are from r²SCAN in VASP.", "check_against_measurements": {"summary": "The barriers were compared with published measurements on 249 pairs, whatever face was measured and with a pair's two barriers related by its measured gap, and were 0.45 eV off for electrons and 0.53 for holes (root mean square), with the largest misses on wide gaps. Their differences between two substrates under one metal beat predicting none, though for electrons only narrowly without the gaps of over 5 eV, but those between two metals on one substrate didn't: they were 0.44 eV off against 0.38, though 70% of those measured at 0.2 eV or more had the right sign. The works were compared with those of 62 pairs, mostly from liquid drops on ceramics or glass and then raised by 28% (the median by which the solid metals' calculated surface energies exceed their liquids' measured surface tensions), and were 0.76 J/m² too high on average, most of all on nitrides, SiC and diamond, and their differences were worse than predicting none (1.04 against 0.54 J/m²). The dipole is unchecked. Where two metals' barriers were calculated to differ by 0.65 eV or more, the measured difference was typically a third of that, so a ranking of metals is the calculation's, and may not hold in real contacts. The 25 electron barriers that were calculated at 0.6 eV or less, with 1.5 eV or more for holes, were 0.5 eV too low on average. About a fifth of the library was added after this comparison: most of its magnets, ordered alloys and semimetals, every crystal of over 24 atoms, and those with Pr, Nd or a noble gas. Eleven electron barriers with those metals, seven of them Cr's, were then 0.77 eV off, or 0.43 without Cr on BN, which was 2.2 eV too low. Three more were stopped unfinished.", "properties": {"electron barrier": {"bar": "missed, with an error in a change of substrate of 0.63 eV, against a bar of 0.40 and 1.31 for predicting no change", "least_change_taken_as_resolved": "0.65 eV"}, "hole barrier": {"bar": "missed, with an error in a change of substrate of 0.80 eV, against a bar of 0.40 and 1.71 for predicting no change", "least_change_taken_as_resolved": "0.8 eV"}}, "failed": {"a barrier's change between two metals on one substrate": "an error of 0.44 eV, against a bar of 0.40 and 0.38 for predicting no change", "work of separation": "an error in a change of 1.04 J/m², against a bar of 0.45 and 0.54 for predicting no change"}}, "known_limit": "Against measurements of liquid metals on crystals with a gap, this method's works of separation did worse than predicting no change. They are those of ideal, clean faces, and can be many times the measured ones, above all on diamond, SiC and nitrides. Our DFT code often warns that a k-mesh, which is shifted off Γ, lacks the crystal's symmetry. For 107 bulk crystals with that warning, the HSE06 gaps were within 0.1 eV of VASP's. Its effect on the slabs is untested.", "warnings": ["Nothing tests how far the two crystals would react in time, or whether this interface could be grown. Other faces, endings or oxygen contents can give very different values."], "caution": "Some of these results are doubtful; see the notes after them.", "substrate": {"formula": "AlNbO4", "space_group": "C2/m", "lattice_lengths_A": [12.107, 3.755, 6.469], "face": "(001)", "cells_in_the_ending": 1, "outer_planes_before_relaxing": "AlO₂, NbO at 0.5 Å, O at 2.1 Å, O at 2.4 Å", "on_the_relaxed_bare_face": "each element's outermost atom lies at a depth of 0.0 Å for O, 0.4 Å for Al and 0.6 Å for Nb", "hse06_gap_eV": 5.11, "r2scan_rvv10_gap_without_spin_orbit_coupling_eV": 4.04, "spin_orbit_coupling_included": true, "bare_ionisation_energy_eV": 8.36, "bare_electron_affinity_eV": 3.25}, "film": {"formula": "LaPd3", "space_group": "Pm-3m", "lattice_lengths_A": [4.184, 4.184, 4.184], "face": "(100)", "cells_in_the_ending": 1, "outer_planes_before_relaxing": "Pd₂, LaPd at 2.1 Å", "on_the_relaxed_bare_face": "each element's outermost atom lies at a depth of 0.0 Å for Pd and 2.0 Å for La", "note": "The lattice lengths are the unstrained crystal's, and the bare levels the strained film's.", "bare_work_function_eV": 4.73}, "fit": "4 cells of LaPd₃(100) on 3 of AlNbO₄(001), with [001] along [1-30], in 68.2 Å² and 156 atoms; the film is strained by +2.3% and −4.8% in the plane and +1.2% along its normal", "values": {"electron_barrier_eV": 0.96, "hole_barrier_eV": 4.15, "work_of_separation_J_per_m2": 0.95, "shortest_distance_across_A": 2.25, "interface_dipole_eV": 0.53}, "standard_errors": {}, "definitions": {"electron_barrier_eV": "The substrate's conduction edge less the Fermi level.", "hole_barrier_eV": "The Fermi level less the substrate's valence edge.", "work_of_separation_J_per_m2": "The energy to part the interface into two relaxed slabs, with the film still strained.", "shortest_distance_across_A": "The shortest distance between an atom of the substrate and one of the film.", "interface_dipole_eV": "How far joining raises the film's levels against the substrate's, from where a common vacuum level puts them."}, "search": ["the learned potential PET-MAD, with D3's dispersion, relaxed 32 placings of 2 pairs of endings, and has a work of separation of 0.86 J/m² for this one, against its own bare slabs", "AlNbO₄ ends, before relaxing and in one cell of its face, in AlO₂, NbO at 0.5 Å, O at 2.1 Å, O at 2.4 Å", "LaPd₃ ends, before relaxing and in one cell of its face, in Pd₂, LaPd at 2.1 Å"], "other_endings": ["with LaPd₃ ending in LaPd, Pd₂ at 2.1 Å, the search's own cells rank 0.37 J/m² behind in the same DFT, and that pair was taken no further"], "bonding": "shortest distance across 2.25 Å (Pd–O, the film's atom first); contacts within 1.17 times their covalent radii and 0.7 Å of both atoms' shortest: Pd–O 4.4 per nm² at 2.25–2.37 Å, Pd–Al 4.4 per nm² at 2.95–3.04 Å, Pd–Nb 5.9 per nm² at 2.97–3.38 Å", "structure": {"cell_A": [[-5.632, -6.054, 0.0], [5.632, -6.054, 0.0], [0.0, 0.0, 43.2]], "symbols": "O O Al O Nb O O Nb O Al O O O O Al O Nb O O Nb O Al O O O O Al O Nb O O Nb O Al O O O O Al O Nb O O Nb O Al O O O O Al O Nb O O Nb O Al O O O O Al O Nb O O Nb O Al O O O O Al O Nb O O Nb O Al O O O O Al O Nb O O Nb O Al O O O O Al O Nb O O Nb O Al O O La Pd Pd Pd La Pd Pd Pd La Pd Pd Pd La Pd Pd Pd La Pd Pd Pd La Pd Pd Pd La Pd Pd Pd La Pd Pd Pd La Pd Pd Pd La Pd Pd Pd La Pd Pd Pd La Pd Pd Pd", "substrate_atoms": 108, "positions_from_the_learned_potential_A": [[-0.0, -4.01, 6.75], [3.76, -7.83, 6.88], [0.0, -2.21, 7.13], [0.0, -0.22, 7.0], [-0.0, -5.75, 7.39], [-0.0, -2.32, 8.92], [-0.0, -5.62, 9.18], [-0.0, -2.17, 10.7], [3.75, -7.7, 10.9], [-0.0, -5.76, 11.03], [0.0, -0.05, 11.26], [-0.0, -3.94, 11.29], [-0.0, -2.0, 12.98], [-0.0, -5.88, 13.01], [0.0, -0.18, 13.22], [-1.88, -4.3, 13.39], [-0.0, -3.77, 13.6], [0.0, -0.33, 15.05], [-0.0, -3.63, 15.39], [0.0, -0.19, 16.84], [-0.0, -5.72, 17.04], [-0.0, -3.78, 17.21], [-1.88, -4.13, 17.42], [-0.0, -1.96, 17.45], [-0.0, -0.02, 19.17], [0.0, -3.9, 19.19], [-1.88, -4.25, 19.37], [-1.88, -2.31, 19.56], [-0.0, -1.79, 19.75], [-1.85, -4.41, 21.24], [-0.0, -1.67, 21.54], [-1.88, -4.26, 23.01], [0.0, -3.76, 23.35], [0.0, -1.78, 23.33], [-1.88, -2.18, 23.54], [-1.89, -6.01, 23.69], [-1.88, -10.06, 6.75], [-3.75, -7.83, 6.88], [-1.88, -8.27, 7.13], [-1.88, -6.28, 7.0], [3.75, -5.75, 7.39], [-1.88, -8.37, 8.92], [3.75, -5.62, 9.18], [-1.88, -8.22, 10.7], [-3.76, -7.7, 10.9], [3.75, -5.76, 11.03], [-1.88, -6.11, 11.26], [-1.88, -9.99, 11.29], [-1.88, -8.06, 12.98], [3.75, -5.88, 13.01], [-1.88, -6.23, 13.22], [1.88, -4.3, 13.39], [-1.88, -9.82, 13.6], [-1.88, -6.39, 15.05], [-1.88, -9.68, 15.39], [-1.88, -6.24, 16.84], [3.75, -5.72, 17.04], [-1.88, -9.84, 17.21], [1.88, -4.13, 17.42], [-1.88, -8.01, 17.45], [-1.88, -6.07, 19.16], [-1.88, -9.95, 19.18], [1.88, -4.24, 19.37], [1.88, -2.31, 19.56], [-1.88, -7.84, 19.74], [1.88, -4.4, 21.25], [-1.87, -7.69, 21.54], [1.89, -4.25, 23.03], [-1.86, -9.78, 23.33], [-1.86, -7.81, 23.33], [1.89, -2.18, 23.55], [1.94, -6.01, 23.71], [1.88, -10.06, 6.75], [0.0, -7.83, 6.88], [1.88, -8.27, 7.13], [1.88, -6.28, 7.0], [-3.76, -5.75, 7.39], [1.88, -8.37, 8.92], [-3.76, -5.62, 9.18], [1.87, -8.22, 10.7], [-0.0, -7.7, 10.9], [-3.75, -5.76, 11.03], [1.88, -6.11, 11.26], [1.88, -9.99, 11.29], [1.88, -8.06, 12.98], [-3.75, -5.88, 13.01], [1.88, -6.23, 13.22], [0.0, -10.35, 13.39], [1.88, -9.82, 13.6], [1.88, -6.39, 15.05], [1.88, -9.68, 15.39], [1.88, -6.24, 16.84], [-3.75, -5.72, 17.04], [1.88, -9.84, 17.21], [-0.0, -10.19, 17.42], [1.88, -8.01, 17.45], [1.88, -6.07, 19.16], [1.88, -9.96, 19.19], [-0.0, -10.3, 19.36], [-0.0, -8.36, 19.55], [1.87, -7.83, 19.73], [-0.03, -10.46, 21.22], [1.87, -7.64, 21.52], [0.0, -10.31, 22.99], [1.87, -9.77, 23.22], [1.89, -7.81, 23.3], [0.02, -8.19, 23.55], [-0.01, -12.08, 23.64], [-4.09, -7.13, 36.45], [4.36, -7.13, 36.05], [0.13, -2.59, 34.2], [0.13, -11.67, 34.2], [-4.1, -7.13, 32.06], [4.35, -7.13, 32.07], [0.13, -2.58, 29.98], [0.12, -11.63, 29.96], [-4.1, -7.1, 27.85], [4.34, -7.1, 27.93], [0.13, -2.59, 25.94], [0.16, -11.68, 25.81], [-1.28, -4.1, 36.45], [1.54, -10.16, 36.05], [-2.69, -5.62, 34.2], [2.95, -8.64, 34.2], [-1.28, -4.11, 32.06], [1.53, -10.16, 32.07], [-2.7, -5.61, 29.98], [2.94, -8.65, 29.98], [-1.29, -4.11, 27.88], [1.52, -10.15, 27.83], [-2.66, -5.52, 25.8], [3.0, -8.7, 25.78], [-1.28, -10.16, 36.45], [1.54, -4.1, 36.05], [2.95, -5.62, 34.2], [-2.68, -8.64, 34.2], [-1.28, -10.16, 32.06], [1.53, -4.1, 32.07], [2.95, -5.61, 29.97], [-2.68, -8.66, 29.97], [-1.3, -10.15, 27.7], [1.56, -4.12, 27.94], [2.91, -5.8, 25.82], [-2.74, -8.47, 25.81], [1.54, -7.13, 36.45], [-1.27, -7.13, 36.05], [0.13, -8.65, 34.2], [0.13, -5.62, 34.2], [1.53, -7.13, 32.06], [-1.28, -7.13, 32.07], [0.12, -8.67, 29.95], [0.13, -5.64, 29.99], [1.52, -7.16, 27.81], [-1.29, -7.15, 27.91], [0.15, -8.63, 25.77], [0.13, -5.54, 25.91]], "relaxed_positions_A": [[-0.0, -4.01, 6.75], [3.76, -7.83, 6.88], [0.0, -2.21, 7.13], [0.0, -0.22, 7.0], [-0.0, -5.75, 7.39], [-0.0, -2.32, 8.92], [-0.0, -5.62, 9.18], [-0.0, -2.17, 10.7], [3.75, -7.7, 10.9], [0.0, -5.76, 11.03], [0.0, -0.05, 11.26], [-0.0, -3.94, 11.29], [0.0, -2.0, 12.98], [0.0, -5.88, 13.01], [0.0, -0.18, 13.22], [-1.88, -4.3, 13.39], [0.0, -3.77, 13.6], [0.0, -0.33, 15.05], [0.0, -3.63, 15.39], [0.0, -0.19, 16.84], [0.0, -5.72, 17.04], [0.0, -3.78, 17.21], [-1.88, -4.13, 17.42], [0.0, -1.96, 17.45], [0.0, -0.01, 19.13], [0.0, -3.89, 19.18], [-1.88, -4.24, 19.39], [-1.88, -2.31, 19.55], [0.0, -1.78, 19.75], [-1.86, -4.38, 21.22], [0.01, -1.58, 21.52], [-1.87, -4.19, 22.99], [-0.01, -3.66, 23.33], [0.01, -1.71, 23.33], [-1.89, -2.09, 23.45], [-1.89, -5.94, 23.64], [-1.88, -10.06, 6.75], [-3.75, -7.83, 6.88], [-1.88, -8.27, 7.13], [-1.88, -6.28, 7.0], [3.75, -5.75, 7.39], [-1.88, -8.37, 8.92], [3.75, -5.62, 9.18], [-1.88, -8.22, 10.7], [-3.76, -7.7, 10.9], [3.75, -5.76, 11.03], [-1.88, -6.11, 11.26], [-1.88, -9.99, 11.29], [-1.88, -8.06, 12.98], [3.75, -5.88, 13.01], [-1.88, -6.23, 13.22], [1.88, -4.3, 13.39], [-1.88, -9.82, 13.6], [-1.88, -6.39, 15.05], [-1.88, -9.68, 15.39], [-1.88, -6.24, 16.84], [3.75, -5.72, 17.04], [-1.88, -9.84, 17.21], [1.88, -4.13, 17.42], [-1.88, -8.01, 17.45], [-1.88, -6.07, 19.14], [-1.88, -9.95, 19.19], [1.88, -4.24, 19.41], [1.88, -2.31, 19.56], [-1.88, -7.84, 19.76], [1.88, -4.38, 21.26], [-1.86, -7.68, 21.54], [1.88, -4.2, 23.05], [-1.87, -9.76, 23.36], [-1.88, -7.77, 23.36], [1.88, -2.13, 23.49], [1.84, -5.98, 23.7], [1.88, -10.06, 6.75], [0.0, -7.83, 6.88], [1.88, -8.27, 7.13], [1.88, -6.28, 7.0], [-3.76, -5.75, 7.39], [1.88, -8.37, 8.92], [-3.76, -5.62, 9.18], [1.87, -8.22, 10.7], [-0.0, -7.7, 10.9], [-3.75, -5.76, 11.03], [1.88, -6.11, 11.26], [1.88, -9.99, 11.29], [1.88, -8.06, 12.98], [-3.75, -5.88, 13.01], [1.88, -6.23, 13.22], [0.0, -10.35, 13.39], [1.88, -9.82, 13.6], [1.88, -6.39, 15.05], [1.88, -9.68, 15.39], [1.88, -6.24, 16.84], [-3.75, -5.72, 17.04], [1.88, -9.84, 17.21], [0.0, -10.19, 17.42], [1.88, -8.01, 17.45], [1.88, -6.06, 19.13], [1.88, -9.95, 19.18], [-0.0, -10.3, 19.4], [-0.0, -8.37, 19.54], [1.87, -7.83, 19.73], [-0.02, -10.45, 21.24], [1.85, -7.61, 21.5], [0.0, -10.26, 23.03], [1.88, -9.72, 23.25], [1.87, -7.76, 23.3], [0.01, -8.18, 23.51], [0.03, -12.02, 23.71], [-4.22, -7.28, 36.64], [4.23, -7.27, 36.24], [0.01, -2.74, 34.4], [0.01, -11.81, 34.39], [-4.22, -7.28, 32.25], [4.23, -7.28, 32.26], [0.01, -2.74, 30.21], [-0.0, -11.78, 30.16], [-4.24, -7.14, 27.9], [4.24, -7.38, 28.33], [-0.13, -2.78, 26.08], [0.77, -11.24, 25.82], [-1.4, -4.25, 36.64], [1.42, -10.3, 36.24], [-2.81, -5.76, 34.4], [2.82, -8.79, 34.39], [-1.4, -4.25, 32.25], [1.41, -10.3, 32.26], [-2.82, -5.78, 30.18], [2.8, -8.8, 30.2], [-1.41, -4.4, 27.97], [1.38, -10.21, 28.25], [-1.94, -6.23, 25.87], [2.61, -9.18, 25.98], [-1.4, -10.3, 36.64], [1.42, -4.25, 36.24], [2.82, -5.76, 34.4], [-2.81, -8.79, 34.39], [-1.4, -10.3, 32.25], [1.41, -4.25, 32.26], [2.82, -5.75, 30.15], [-2.81, -8.79, 30.18], [-1.44, -10.43, 27.76], [1.4, -4.15, 28.25], [3.87, -6.68, 25.79], [-2.98, -8.8, 26.0], [1.42, -7.28, 36.64], [-1.4, -7.27, 36.24], [0.01, -8.79, 34.4], [0.01, -5.76, 34.39], [1.41, -7.28, 32.25], [-1.4, -7.28, 32.26], [-0.01, -8.79, 30.17], [0.01, -5.79, 30.17], [1.43, -7.19, 27.86], [-1.41, -7.4, 28.24], [-0.17, -8.46, 25.92], [1.35, -5.2, 25.8]], "largest_force_eV_per_A": 0.054}, "notes_on_the_results": {"warnings": ["The joined cell has rearranged, moving an atom of Pd in LaPd₃ by 1.5 Å, and another search could end elsewhere.", "The joined cell is the search's own, and wasn't started again from the lower bare film, so it may not be the lowest. A lower one would have a higher work, and could have another line-up and dipole.", "The comparison with measurements had each search's own bare slabs and joined cell, so it doesn't test a work that is found this way."]}, "run_times": ["structure search with the learned potential PET-MAD and D3 (156 atoms): 495 s on 16 vCPUs (AMD EPYC).", "r²SCAN+rVV10 potentials and edges of a bulk crystal in our DFT code (12 atoms): 6 s on 16 vCPUs (AMD EPYC).", "HSE06 band edges of a bulk crystal in our DFT code (12 atoms): 10 s on 16 vCPUs (AMD EPYC).", "r²SCAN+rVV10 relaxation of a slab in our DFT code, 5 runs (48 to 156 atoms): 21 to 623 s each on 16 vCPUs (AMD EPYC, Intel Xeon).", "r²SCAN+rVV10 single point of a slab in our DFT code, 5 runs (48 to 156 atoms): 25 to 366 s each on 16 vCPUs (AMD EPYC).", "r²SCAN+rVV10 relaxation of the film that starts from the table's slab in our DFT code (48 atoms): 66 s on 16 vCPUs (Intel Xeon).", "r²SCAN+rVV10 single point of the film that starts from the table's slab in our DFT code (48 atoms): 68 s on 16 vCPUs (Intel Xeon).", "HSE06 band edges of AlNbO₄, at listed points and over the zone, in our DFT code (12 atoms): 16 s on 16 vCPUs (Intel Xeon)."]}